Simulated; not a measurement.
{"formula": "UIrB3", "space_group": "P6_3/mmc", "property": "plasma frequency and Fermi velocity", "method": {"name": "r²SCAN", "program": "The DFT code and BoltzTraP2 26.3.1", "known_error": "In our tests on 28 metals, its plasma frequencies missed the measured ones by 13% in the median and were mostly too high, most of all in the magnets Fe and FeSn, at 1.7 and 2.6 times the measured."}, "notes": ["BoltzTraP2 interpolated the bands from 910 irreducible k-points. The sums over the Fermi surface are at 300 K, without spin–orbit coupling. The plasma frequency is Drude's, unscreened. All electrons are taken to have one mean free path λ, which isn't calculated. Correlations that make electrons heavier are left out.", "In reality an actinide's 5f bands are much changed by spin–orbit coupling and by correlation, which are left out, so these figures are only a rough guide wherever those bands reach the Fermi level.", "These are the figures of the magnetic order that is given, and can change much with that order.", "The remaining notes are on the crystal's structure and ground state.", "A partly filled 5f shell has several states in r²SCAN, and a calculation can end in one that is up to 0.1 eV per atom above the lowest, with another gap and another ranking of the magnetic orders. In our tests, r²SCAN's volumes for metals with moments on uranium ran from 4% too small to 7% too large.", "DFT can miss strong correlation in the 5f bands of uranium, so the real states at the Fermi level may be quite different.", "r²SCAN can give a metal moments that are too large, or that the real one lacks, and can choose the wrong order."], "caution": "The crystal's structure or ground state is in some doubt; see the notes after the results.", "values": {"plasma_frequency_eV": 3.02, "rms_fermi_velocity_1e5_m_per_s": 2.7, "resistivity_times_mean_free_path_1e-16_ohm_m2": 17.6, "lowest_plasma_frequency_eV": 2.85, "highest_plasma_frequency_eV": 3.11, "resistivity_times_mean_free_path_along_best_axis_1e-16_ohm_m2": 17.0, "resistivity_times_mean_free_path_along_worst_axis_1e-16_ohm_m2": 18.9, "spin_polarisation_of_current_percent": -2}, "structure": {"cell": {"a": 5.028, "c": 5.241}, "sites": [["U", "2c", "1/3", "2/3", 0.25], ["Ir", "2a", 0, 0, 0], ["B", "6h", 0.782, 0.564, 0.25]], "relaxed_in": "r²SCAN", "starting_structure": "a guess, made by putting other elements into another crystal's structure, and relaxing or resizing it with learned potentials"}, "ground_state": {"method": "r²SCAN", "program": "dft", "energy_above_hull_meV_per_atom": 9, "magnetic_order": "ferromagnetic"}, "notes_on_the_results": {"notes": ["The plasma frequency is 3.11 eV in the ab plane and 2.85 along c, with a root mean square of 3.02.", "The resistivity times λ is 17.0 × 10⁻¹⁶ Ω m² in the ab plane and 18.9 along c, with a harmonic mean of 17.6.", "The mean plasma frequency is 2.12 eV for the majority spin and 2.16 eV for the minority spin, which add in squares. In these sums the two spins have 0.49 and 0.06 states per eV and atom, with root-mean-square velocities of 2.02 and 5.64 × 10⁵ m/s. With one relaxation time, the current's spin polarisation is 2%, in favour of the minority spin.", "The remaining notes are on the crystal's structure and ground state.", "The ground state's moments on uranium are the spins alone, without the orbital moments that spin–orbit coupling brings. The real moments on uranium, and their order, may be quite different, and in many such metals they vanish.", "Spin–orbit coupling takes the ground state's density of states at the Fermi level from 0.54 to 0.69 per eV per atom. So large a change may come from a sharp peak, and is then unreliable."]}, "run_times": {"this_property": ["r²SCAN single point with band energies, 8 runs (10 atoms, 10×10×10 k-mesh, spin-polarised): from 13 s (bands at 60 k-points) to 37 s (bands at 320 k-points) on 16 vCPUs (Intel Xeon), summing to 3.4 min.", "BoltzTraP2, band interpolation and Boltzmann transport, 4 runs (10 atoms): from 5 s (12 bands, 60 irreducible k-points) to 14 s (13 bands, 910 irreducible k-points) on 4 vCPUs (AMD EPYC), summing to 38 s.", "Together these used 57 vCPU-minutes."]}}